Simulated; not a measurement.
{"formula": "Sr6SbP3", "space_group": "P2_1/m", "property": "effective masses", "method": {"name": "r²SCAN+rVV10 without spin–orbit coupling or phonons, as the bare bands' conductivity masses, averaged over each edge's carriers at 300 K", "program": "The DFT code and BoltzTraP2 26.3.1", "known_error": "In our tests against HSE06 with spin–orbit coupling, r²SCAN's mean masses were 8% off for the electrons of 12 semiconductors and 13% off for the holes of nine, which were mostly too light."}, "notes": ["A carrier's mass is the harmonic mean over directions.", "The distance to the next band is the least at one k-point, among the states within 0.1 eV of the edge.", "A density-of-states mass gives the effective density of states at 300 K, and can lie under the conductivity mass where a band isn't parabolic.", "Spin–orbit coupling on its heavy atoms can change the masses markedly.", "Values are capped at 50 mₑ. A heavier mass is only rough, and the interpolation's noise can make it far too light.", "The remaining notes are on the crystal's structure and ground state.", "Without spin–orbit coupling, a narrow gap in r²SCAN+rVV10 of a compound of Sb, Te, Hg or Tl can be too wide as well as too narrow."], "structure": {"cell": {"a": 12.219, "b": 4.603, "c": 12.625, "beta": 106.86}, "sites": [["Sr", "2e", 0.0344, 0.25, 0.399], ["Sr", "2e", 0.099, 0.25, 0.941], ["Sr", "2e", 0.3787, 0.25, 0.5472], ["Sr", "2e", 0.5776, 0.25, 0.9104], ["Sr", "2e", 0.7015, 0.25, 0.2364], ["Sr", "2e", 0.7786, 0.25, 0.7253], ["Sb", "2e", 0.4396, 0.25, 0.3001], ["P", "2e", 0.0498, 0.25, 0.1693], ["P", "2e", 0.335, 0.25, 0.9165], ["P", "2e", 0.817, 0.25, 0.4886]], "relaxed_in": "r²SCAN+rVV10", "starting_structure": "a guess, made by putting other elements into another crystal's structure, and relaxing or resizing it with learned potentials"}, "values": {"electron_mass_mₑ": 0.46, "electron_masses_by_direction_mₑ": {"at 7° from [10−1]": 0.41, "along b": 0.42, "at 9° from [101]": 0.61}, "electron_density_of_states_mass_mₑ": 0.4, "effective_density_of_conduction_states_at_300_K_per_cm3": 6.4e+18, "conduction_bottom_at": "Γ", "distance_to_the_next_conduction_band_eV": 0.05, "hole_mass_mₑ": 0.57, "hole_masses_by_direction_mₑ": {"along b": 0.19, "at 7° from [101]": 18, "at 9° from [10−1]": "over 50"}, "hole_density_of_states_mass_mₑ": 2.1, "effective_density_of_valence_states_at_300_K_per_cm3": 7.8e+19, "valence_top_at": "Γ", "distance_to_the_next_valence_band_eV": 0.02}, "ground_state": {"method": "r²SCAN+rVV10", "program": "dft", "energy_above_hull_meV_per_atom": 2, "magnetic_order": "none"}, "notes_on_the_results": {"notes": ["Holes, whose edge lies at Γ: 0.19 mₑ along b, 18.1 at 7° from [101] and 69 at 9° from [10−1], with a harmonic mean of 0.57. Their density-of-states mass, with all bands and valleys, is 2.14 mₑ. At the edge's own wavevector, the next band lies 0.10 eV lower. Among the states within 0.1 eV of the edge, that vertical distance falls to about 0.02 eV."]}, "run_times": {"this_property": ["r²SCAN+rVV10 single point with band energies, 6 runs (20 atoms, 16 k-points): from 11 s (bands at 28 k-points) to 54 s (bands at 320 k-points) on 16 vCPUs (AMD EPYC), summing to 3.5 min.", "BoltzTraP2, band interpolation and Boltzmann transport (20 atoms, 6 bands, 687 irreducible k-points): 13 s on 4 vCPUs (Intel Xeon).", "Together these used 58 vCPU-minutes."]}}